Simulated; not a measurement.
{"series": "Ir clusters on bare RuO₂(110)", "what_changes": "the number of atoms", "about": "These values are gathered from the members' own records, and the series may have further members that aren't given here. A pair of members is compared in the methods that have both. The methods disagree on it if two put it in opposite orders, each by more than any stated margin, and it's otherwise too close to tell if one is within that margin. Signs are counted likewise. A percentage is null where the mean size is within the margin. Agreement between methods doesn't show that they're right.", "quantities": [{"quantity": "heaped less flat, for the whole cluster (positive if flat is lower), in eV", "methods_and_checks": ["Slab DFT in our DFT code, on the lowest flat and heaped clusters that a search with learned potentials and DFT found. Each semilocal method relaxed those, and any hybrid's or VASP's values are single points. A positive binding is a gain. One that breaks or much stretches a bond of the slab counts as reacted, and is used only where no other was found, or where most clusters react. A cluster is heaped if an atom sits on top of others, or stands over 1.2 Å above one and clearly further from the slab, so an upright one counts. Any other is called flat, and can be tilted, puckered or even three-dimensional. Either may be a saddle. This method missed our own marks against measurements. In r²SCAN+rVV10, dimers' binding on metals had a median error of 47% (0.09 eV; always guessing the measured median gives 34%), too strong in 6 of 14, with the right sign in 10 of 11 changes over 0.1 eV. Lone atoms' binding, nearly all on metals, had a median error of 26% (0.53 eV; always guessing the measured median gives 15%), too strong in 21 of 26, with the right sign in 48 of 62 changes over 0.1 eV. Whether the flat cluster of six is the lower gave the observed wetting in 50 of 59 pairs, and wrongly said 'wets' in 9 and 'does not wet' in 0, while guessing that metals alone are wetted gets 50. No nitride, silica or passivated face was among these. The search can miss a form's lowest cluster, and the slab, its mesh or a sheet's cell can be too small. A search of twice the effort from another seed, on 25 random pairs whose surface mostly stays intact, ended over 0.1 eV lower for 8 of 129 structures and as much higher for 1 (by at most 1.2 eV, or 11% of that one's binding against free atoms). It found 6 forms that the first hadn't, and missed 3. With a denser mesh (and a metal one layer thicker) or a wider sheet, the binding per atom of 12 clusters of four against free atoms moved by at most 0.09 eV (2%). Heaped less flat moved by at most 0.11 eV (10% of its mean size), but for one case whose new search missed the lowest heap, by 2.0 eV."], "members": [{"member": "2 atoms", "note": "A reacted structure lies 1.0 eV lower in PBEsol. Its own record lists doubts.", "PBEsol": 1.79, "RPBE": 1.44}, {"member": "3 atoms", "note": "Its own record lists doubts.", "PBEsol": 0.36, "r²SCAN+rVV10": 0.58, "RPBE": 0.29}, {"member": "4 atoms", "note": "Its own record lists doubts.", "PBEsol": 0.84, "r²SCAN+rVV10": 0.97, "RPBE": 0.52}, {"member": "5 atoms", "note": "Its own record lists doubts.", "PBEsol": -1.18, "r²SCAN+rVV10": -0.98, "RPBE": -1.26}, {"member": "6 atoms", "note": "Its own record lists doubts.", "PBEsol": -0.18, "r²SCAN+rVV10": 0.25, "RPBE": -0.57}], "agreement": {"margin": 0.05, "all methods": {"on_each_member's_sign": {"agree": 4, "disagree": 1}, "on_each_pair's_order": {"agree": 10, "disagree": 0}}, "RPBE against PBEsol": {"on_each_member's_sign": {"agree": 5, "disagree": 0}, "on_each_pair's_order": {"agree": 10, "disagree": 0}, "mean_difference": -0.242, "mean_absolute_difference_as_percent_of_the_mean_size": 27.8, "mean_absolute_difference_in_changes_between_members_as_percent_of_their_mean_size": 13.1}, "r²SCAN+rVV10 against PBEsol": {"on_each_member's_sign": {"agree": 3, "disagree": 1}, "on_each_pair's_order": {"agree": 6, "disagree": 0}, "mean_difference": 0.245, "mean_absolute_difference_as_percent_of_the_mean_size": 38.3, "mean_absolute_difference_in_changes_between_members_as_percent_of_their_mean_size": 13.9}}}, {"quantity": "binding of the last atom, against a lone adatom, in eV", "methods_and_checks": ["Slab DFT in our DFT code, on the lowest flat and heaped clusters that a search with learned potentials and DFT found. Each semilocal method relaxed those, and any hybrid's or VASP's values are single points. A positive binding is a gain. One that breaks or much stretches a bond of the slab counts as reacted, and is used only where no other was found, or where most clusters react. A cluster is heaped if an atom sits on top of others, or stands over 1.2 Å above one and clearly further from the slab, so an upright one counts. Any other is called flat, and can be tilted, puckered or even three-dimensional. Either may be a saddle. This method missed our own marks against measurements. In r²SCAN+rVV10, dimers' binding on metals had a median error of 47% (0.09 eV; always guessing the measured median gives 34%), too strong in 6 of 14, with the right sign in 10 of 11 changes over 0.1 eV. Lone atoms' binding, nearly all on metals, had a median error of 26% (0.53 eV; always guessing the measured median gives 15%), too strong in 21 of 26, with the right sign in 48 of 62 changes over 0.1 eV. Whether the flat cluster of six is the lower gave the observed wetting in 50 of 59 pairs, and wrongly said 'wets' in 9 and 'does not wet' in 0, while guessing that metals alone are wetted gets 50. No nitride, silica or passivated face was among these. The search can miss a form's lowest cluster, and the slab, its mesh or a sheet's cell can be too small. A search of twice the effort from another seed, on 25 random pairs whose surface mostly stays intact, ended over 0.1 eV lower for 8 of 129 structures and as much higher for 1 (by at most 1.2 eV, or 11% of that one's binding against free atoms). It found 6 forms that the first hadn't, and missed 3. With a denser mesh (and a metal one layer thicker) or a wider sheet, the binding per atom of 12 clusters of four against free atoms moved by at most 0.09 eV (2%). Heaped less flat moved by at most 0.11 eV (10% of its mean size), but for one case whose new search missed the lowest heap, by 2.0 eV."], "members": [{"member": "2 atoms", "note": "A reacted structure lies 1.0 eV lower in PBEsol. Its own record lists doubts.", "PBEsol": 1.63, "r²SCAN+rVV10": 1.5, "RPBE": 0.95}, {"member": "3 atoms", "note": "Its own record lists doubts.", "PBEsol": 1.73, "r²SCAN+rVV10": 2.04, "RPBE": 1.05}, {"member": "4 atoms", "note": "Its own record lists doubts.", "PBEsol": 3.06, "r²SCAN+rVV10": 3.11, "RPBE": 2.39}, {"member": "5 atoms", "note": "Its own record lists doubts.", "PBEsol": 2.56, "r²SCAN+rVV10": 2.5, "RPBE": 2.38}, {"member": "6 atoms", "note": "Its own record lists doubts.", "PBEsol": 1.83, "r²SCAN+rVV10": 2.06, "RPBE": 1.62}], "agreement": {"margin": 0.05, "all methods": {"on_each_member's_sign": {"agree": 5, "disagree": 0}, "on_each_pair's_order": {"agree": 8, "disagree": 0, "too_close_to_tell": 2}}, "r²SCAN+rVV10 against PBEsol": {"on_each_member's_sign": {"agree": 5, "disagree": 0}, "on_each_pair's_order": {"agree": 9, "disagree": 0, "too_close_to_tell": 1}, "mean_difference": 0.08, "mean_absolute_difference_as_percent_of_the_mean_size": 7.2, "mean_absolute_difference_in_changes_between_members_as_percent_of_their_mean_size": 31.7}, "RPBE against PBEsol": {"on_each_member's_sign": {"agree": 5, "disagree": 0}, "on_each_pair's_order": {"agree": 9, "disagree": 0, "too_close_to_tell": 1}, "mean_difference": -0.484, "mean_absolute_difference_as_percent_of_the_mean_size": 22.4, "mean_absolute_difference_in_changes_between_members_as_percent_of_their_mean_size": 39.8}}}, {"quantity": "energy per atom over the bulk metal, in eV", "methods_and_checks": ["Slab DFT in our DFT code, on the lowest flat and heaped clusters that a search with learned potentials and DFT found. Each semilocal method relaxed those, and any hybrid's or VASP's values are single points. A positive binding is a gain. One that breaks or much stretches a bond of the slab counts as reacted, and is used only where no other was found, or where most clusters react. A cluster is heaped if an atom sits on top of others, or stands over 1.2 Å above one and clearly further from the slab, so an upright one counts. Any other is called flat, and can be tilted, puckered or even three-dimensional. Either may be a saddle. This method missed our own marks against measurements. In r²SCAN+rVV10, dimers' binding on metals had a median error of 47% (0.09 eV; always guessing the measured median gives 34%), too strong in 6 of 14, with the right sign in 10 of 11 changes over 0.1 eV. Lone atoms' binding, nearly all on metals, had a median error of 26% (0.53 eV; always guessing the measured median gives 15%), too strong in 21 of 26, with the right sign in 48 of 62 changes over 0.1 eV. Whether the flat cluster of six is the lower gave the observed wetting in 50 of 59 pairs, and wrongly said 'wets' in 9 and 'does not wet' in 0, while guessing that metals alone are wetted gets 50. No nitride, silica or passivated face was among these. The search can miss a form's lowest cluster, and the slab, its mesh or a sheet's cell can be too small. A search of twice the effort from another seed, on 25 random pairs whose surface mostly stays intact, ended over 0.1 eV lower for 8 of 129 structures and as much higher for 1 (by at most 1.2 eV, or 11% of that one's binding against free atoms). It found 6 forms that the first hadn't, and missed 3. With a denser mesh (and a metal one layer thicker) or a wider sheet, the binding per atom of 12 clusters of four against free atoms moved by at most 0.09 eV (2%). Heaped less flat moved by at most 0.11 eV (10% of its mean size), but for one case whose new search missed the lowest heap, by 2.0 eV."], "members": [{"member": "2 atoms", "note": "A reacted structure lies 1.0 eV lower in PBEsol. Its own record lists doubts.", "PBEsol": 2.81, "r²SCAN+rVV10": 2.88, "RPBE": 2.43}, {"member": "3 atoms", "note": "Its own record lists doubts.", "PBEsol": 2.5, "r²SCAN+rVV10": 2.44, "RPBE": 2.24}, {"member": "4 atoms", "note": "Its own record lists doubts.", "PBEsol": 2.02, "r²SCAN+rVV10": 1.96, "RPBE": 1.81}, {"member": "5 atoms", "note": "Its own record lists doubts.", "PBEsol": 1.82, "r²SCAN+rVV10": 1.79, "RPBE": 1.55}, {"member": "6 atoms", "note": "Its own record lists doubts.", "PBEsol": 1.82, "r²SCAN+rVV10": 1.76, "RPBE": 1.51}], "agreement": {"margin": 0.04, "all methods": {"on_each_member's_sign": {"agree": 5, "disagree": 0}, "on_each_pair's_order": {"agree": 9, "disagree": 0, "too_close_to_tell": 1}}, "r²SCAN+rVV10 against PBEsol": {"on_each_member's_sign": {"agree": 5, "disagree": 0}, "on_each_pair's_order": {"agree": 9, "disagree": 0, "too_close_to_tell": 1}, "mean_difference": -0.028, "mean_absolute_difference_as_percent_of_the_mean_size": 2.6, "mean_absolute_difference_in_changes_between_members_as_percent_of_their_mean_size": 10.9}, "RPBE against PBEsol": {"on_each_member's_sign": {"agree": 5, "disagree": 0}, "on_each_pair's_order": {"agree": 9, "disagree": 0, "too_close_to_tell": 1}, "mean_difference": -0.286, "mean_absolute_difference_as_percent_of_the_mean_size": 13.0, "mean_absolute_difference_in_changes_between_members_as_percent_of_their_mean_size": 14.7}}}]}